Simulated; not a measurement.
{"formula": "La2Ru3Sn5", "space_group": "Ibam", "property": "orbital make-up of the electronic states", "method": {"name": "r²SCAN, with Löwdin's projections of the states", "program": "our DFT code", "known_error": "In our tests on 61 crystals, our DFT code and VASP agreed within 0.05 eV on a centre and 1 point on a share nine times in ten, but another choice of orbitals often changes a share by 10 to 60% of itself, and typically moves a centre by 0.1 eV, or by 0.3 for an early metal's d and 0.7 for a metal's p."}, "notes": ["Our DFT code projects the states on free atoms' orbitals, made orthogonal by Löwdin's method, and our own script averages over energy, so counts and shares are approximate.", "A shell's centre is the mean energy of the middle 80% of its filled states, over all its element's atoms, and its marks are the means around their 10% and 90% points. Its count includes its share of the bonds, so a formally empty shell has one too.", "Energies are from the Fermi level, and states are counted down to −12 eV, or −17 for La 5d, Sn 5s and Sn 5p. A shell may have gaps between its marks, so its centre is a mean and needn't be a level. Weight in a distant band can pull a mark far out, and the centre too.", "Densities of states are of both spins, and are converged to about 5%, except beside narrow peaks and in dips. Those at the Fermi level are averaged over about 0.1 eV, so beside a steep edge they take in its tail.", "The rest of the states lies in shells that aren't named, such as most elements' outer s, or in no orbital, as between the atoms. Most metals' empty p shells aren't projected on, so their neighbours' counts and shares take in part of that weight.", "The d shell of La is wide enough to take in part of the neighbours' states, so its weight in the filled states and at the Fermi level can be too high.", "The f shell of La is empty in the free atom, so its count is mixed in from other states, and its weight in the filled states and at the Fermi level depends much on the projection.", "These states are calculated without spin–orbit coupling, which would split Sn 5p."], "values": {"filled_shells": {"La 5d": {"electrons_per_atom": 2.2, "centre_eV": -2.43, "lower_mark_eV": -7.1, "upper_mark_eV": -0.5}, "La 4f": {"electrons_per_atom": 0.2, "centre_eV": -1.61, "lower_mark_eV": -4.5, "upper_mark_eV": -0.4}, "Ru 4d": {"electrons_per_atom": 7.6, "centre_eV": -1.95, "lower_mark_eV": -3.9, "upper_mark_eV": -0.7}, "Sn 5s": {"electrons_per_atom": 1.3, "centre_eV": -7.72, "lower_mark_eV": -9.8, "upper_mark_eV": -4.1}, "Sn 5p": {"electrons_per_atom": 2.5, "centre_eV": -3.03, "lower_mark_eV": -6.4, "upper_mark_eV": -0.9}}, "states_at_the_fermi_level_per_eV_per_atom": 0.22, "mean_states_per_eV_per_atom_in_ranges_from_the_fermi_level": {"−1.5 to 0 eV": 0.89, "−0.3 to 0 eV": 0.36, "0 to 0.3 eV": 0.51, "0 to 1.5 eV": 0.47}, "shares_at_the_fermi_level_percent": {"Ru 4d": 43, "Sn 5p": 27, "La 5d": 19, "La 4f": 3, "Sn 5s": 3, "the rest": 5}, "states_at_the_fermi_level_per_eV_per_atom_of_its_element": {"La 5d": 0.2, "La 4f": 0.036, "Ru 4d": 0.31, "Sn 5s": 0.012, "Sn 5p": 0.12}}, "structure": {"cell": {"a": 10.688, "b": 13.44, "c": 6.266}, "sites": [["La", "8j", 0.2259, 0.3539, 0], ["Ru", "4a", 0, 0, 0.25], ["Ru", "8j", 0.0926, 0.6466, 0], ["Sn", "4b", 0.5, 0, 0.25], ["Sn", "8g", 0, 0.2099, 0.25], ["Sn", "8j", 0.1768, 0.0814, 0]], "relaxed_in": "r²SCAN", "starting_structure": "a guess, made by putting other elements into another crystal's structure, and relaxing or resizing it with learned potentials"}, "ground_state": {"method": "r²SCAN", "program": "our DFT code", "energy_above_hull_meV_per_atom": 4, "magnetic_order": "none"}, "notes_on_the_results": {"notes": ["Within 1.5 eV of the Fermi level the density of states, per eV and atom and averaged over about 0.1 eV, is highest (1.29) at −1.35 eV. Within 1.5 eV of the Fermi level it is lowest (0.22) at the Fermi level."]}, "run_times": {"this_property": ["Our DFT code, r²SCAN single point with density of states (20 atoms, 7×7×7 k-mesh, 12×12×12 k-mesh for the density of states): 5.4 min on 16 vCPUs (Intel Xeon)."]}}